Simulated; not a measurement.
{"material": "F-43m BN(110) on F-43m AlSb(110)", "family": "junctions of semiconductors and insulators", "design": {"substrate": "AlSb", "film": "BN F-43m", "fit": 1}, "method": "One abrupt interface between two stoichiometric slabs in vacuum, at 0 K, with the film strained to the substrate. Indices are on the axes of each space group's standard setting. Each crystal was relaxed beforehand in r²SCAN+rVV10 in VASP. The learned potential PET-MAD ranked its faces and endings, and with D3 chose the arrangement, and but for magnetic metals and some other magnets set the film's thinning and inner displacements and each slab's far face, which DFT holds as they are. r²SCAN+rVV10 in our DFT code (PAW, 480 eV, dipole correction) relaxed up to 6 Å on each side of the interface, and the same atoms of each slab alone, for up to three pairs of endings. The values are those of the pair with the highest work of separation less the cost of its two cuts, which is the potential's less what the bare slabs gain in DFT. Band edges are those of the unstrained bulk crystals in HSE06, plus any spin–orbit shift from r²SCAN in VASP, lined up by the atoms' potentials in each slab's middle, and followed to the interface along any field there.", "check_against_measurements": {"summary": "The valence offsets were compared with published measurements on 103 pairs, whatever face was measured, and the conduction offsets on 40, many of them derived from measured gaps. They were 0.91 and 0.93 eV off (root mean square). Half of the valence offsets were within 0.38 eV, but 19 missed by over 1 eV, and the worst by 3.9 eV. Sorted afterwards, those with a face that is said to be made neutral by a partly filled plane, or with a warning of a field, did no better than predicting no change, and those with a gap of over 6 eV were about 1.2 eV off. The work and the dipole are unchecked. About a fifth of the library was added after this comparison: most of its magnets, ordered alloys and semimetals, every crystal of over 24 atoms, and those with Pr, Nd or a noble gas.", "properties": {"valence offset": {"bar": "missed, with a mean error in a change of 0.92 eV, against a bar of 0.35 and 1.76 for predicting no change", "least_change_taken_as_resolved": "0.95 eV"}, "conduction offset": {"bar": "missed, with a mean error in a change of 0.70 eV, against a bar of 0.35 and 1.42 for predicting no change", "least_change_taken_as_resolved": "0.95 eV"}}}, "known_limit": "Our DFT code often warns that a k-mesh, which is shifted off Γ, lacks the crystal's symmetry. For 107 bulk crystals with that warning, the HSE06 gaps were within 0.1 eV of VASP's. Its effect on the slabs is untested.", "warnings": ["Nothing tests how far the two crystals would react in time, or whether this interface could be grown. Other faces, endings or oxygen contents can give very different values."], "substrate": {"formula": "AlSb", "space_group": "F-43m", "lattice_lengths_A": [6.165, 6.165, 6.165], "face": "(110)", "cells_in_the_ending": 1, "outer_planes_before_relaxing": "AlSb, AlSb at 2.2 Å", "on_the_relaxed_bare_face": "each element's outermost atom lies at a depth of 0.0 Å for Sb and 0.8 Å for Al", "hse06_gap_eV": 1.55, "r2scan_rvv10_gap_without_spin_orbit_coupling_eV": 1.45, "spin_orbit_coupling_included": true, "bare_ionisation_energy_eV": 5.07, "bare_electron_affinity_eV": 3.52}, "film": {"formula": "BN", "space_group": "F-43m", "lattice_lengths_A": [3.611, 3.611, 3.611], "face": "(110)", "cells_in_the_ending": 1, "outer_planes_before_relaxing": "BN, BN at 1.3 Å, BN at 2.6 Å", "on_the_relaxed_bare_face": "each element's outermost atom lies at a depth of 0.0 Å for N and 0.2 Å for B", "note": "The lattice lengths are the unstrained crystal's, and the bare levels the strained film's.", "hse06_gap_eV": 5.79, "r2scan_rvv10_gap_without_spin_orbit_coupling_eV": 4.96, "spin_orbit_coupling_included": false, "bare_ionisation_energy_eV": 7.91, "bare_electron_affinity_eV": 2.12}, "fit": "3 cells of BN(110) on 1 of AlSb(110), with [1-1-2] along [1-10], in 26.9 Å² and 88 atoms; the film is strained by −1.4% and −1.4% in the plane and +0.4% along its normal", "values": {"valence_offset_eV": -2.53, "conduction_offset_eV": 1.71, "work_of_separation_J_per_m2": 0.42, "shortest_distance_across_A": 2.08, "interface_dipole_eV": 0.31, "alignment": "straddling (type I), with the lower conduction edge in AlSb and the higher valence edge in AlSb"}, "standard_errors": {}, "definitions": {"valence_offset_eV": "The film's valence edge less the substrate's.", "conduction_offset_eV": "The film's conduction edge less the substrate's.", "work_of_separation_J_per_m2": "The energy to part the interface into two relaxed slabs, with the film still strained.", "shortest_distance_across_A": "The shortest distance between an atom of the substrate and one of the film.", "interface_dipole_eV": "How far joining raises the film's levels against the substrate's, from where a common vacuum level puts them."}, "search": ["the learned potential PET-MAD, with D3's dispersion, relaxed 32 placings, and has a work of separation of 0.45 J/m² for this one", "AlSb ends, before relaxing and in one cell of its face, in AlSb, AlSb at 2.2 Å", "BN ends, before relaxing and in one cell of its face, in BN, BN at 1.3 Å, BN at 2.6 Å"], "other_endings": [], "bonding": "shortest distance across 2.08 Å (N–Al, the film's atom first); contacts within 1.17 times their covalent radii and 0.7 Å of both atoms' shortest: N–Al 3.7 per nm² at 2.08 Å, B–Sb 3.7 per nm² at 2.41 Å", "structure": {"cell_A": [[4.359, 0.0, 0.0], [0.0, 6.165, 0.0], [0.0, 0.0, 50.4]], "symbols": "Al Sb Al Sb Al Sb Al Sb Al Sb Al Sb Al Sb Al Sb Al Sb Al Sb Al Sb B N B N B N B N B N B N B N B N B N B N B N B N B N B N B N B N B N B N B N B N B N B N B N B N B N B N B N B N B N B N B N B N B N", "substrate_atoms": 22, "positions_from_the_learned_potential_A": [[4.35, 0.49, 7.66], [2.18, 1.73, 6.85], [2.18, 3.06, 9.18], [0.0, 4.61, 9.32], [4.36, 0.02, 11.48], [2.18, 1.57, 11.43], [2.18, 3.08, 13.64], [0.0, 4.62, 13.64], [0.0, 0.0, 15.81], [2.18, 1.54, 15.81], [2.18, 3.08, 17.99], [0.0, 4.62, 17.99], [0.0, 0.0, 20.17], [2.18, 1.54, 20.17], [2.18, 3.08, 22.35], [0.0, 4.62, 22.35], [4.36, 6.15, 24.55], [2.18, 1.51, 24.5], [2.18, 3.11, 26.6], [4.36, 4.59, 26.74], [4.31, 0.07, 28.83], [2.06, 1.58, 28.69], [0.52, 1.51, 43.32], [0.71, 0.1, 43.55], [4.3, 5.73, 42.3], [2.86, 0.09, 42.28], [2.12, 5.73, 40.96], [0.67, 0.08, 40.98], [4.31, 5.73, 39.7], [2.85, 0.08, 39.7], [0.67, 1.62, 38.42], [0.67, 0.08, 38.42], [4.31, 5.73, 37.14], [2.85, 0.08, 37.14], [2.13, 5.73, 35.86], [0.67, 0.08, 35.86], [4.31, 5.73, 34.57], [2.85, 0.08, 34.57], [2.12, 5.73, 33.32], [0.67, 0.08, 33.29], [4.28, 5.73, 32.02], [2.85, 0.1, 31.99], [1.98, 5.62, 30.94], [0.64, 0.05, 30.73], [1.97, 5.62, 43.32], [2.16, 4.21, 43.55], [1.4, 3.67, 42.3], [4.32, 4.2, 42.28], [3.58, 3.68, 40.96], [2.12, 4.19, 40.98], [1.4, 3.68, 39.7], [4.3, 4.19, 39.7], [2.13, 5.73, 38.42], [2.12, 4.19, 38.42], [1.4, 3.68, 37.14], [4.3, 4.19, 37.14], [3.58, 3.68, 35.86], [2.12, 4.19, 35.86], [1.4, 3.68, 34.57], [4.3, 4.19, 34.57], [3.58, 3.67, 33.33], [2.13, 4.19, 33.3], [1.4, 3.67, 32.01], [4.32, 4.21, 32.01], [3.45, 3.59, 30.98], [2.18, 4.22, 30.72], [3.42, 3.57, 43.32], [3.61, 2.16, 43.55], [2.85, 1.62, 42.3], [1.41, 2.14, 42.28], [0.67, 1.62, 40.96], [3.58, 2.13, 40.98], [2.85, 1.62, 39.7], [1.4, 2.13, 39.7], [3.58, 3.68, 38.42], [3.58, 2.13, 38.42], [2.85, 1.62, 37.14], [1.4, 2.13, 37.14], [0.67, 1.62, 35.86], [3.58, 2.13, 35.86], [2.85, 1.62, 34.57], [1.4, 2.13, 34.57], [0.68, 1.63, 33.3], [3.59, 2.14, 33.3], [2.88, 1.64, 32.0], [1.44, 2.14, 32.0], [0.67, 1.6, 30.77], [3.66, 2.19, 30.77]], "relaxed_positions_A": [[4.35, 0.49, 7.66], [2.18, 1.73, 6.85], [2.18, 3.06, 9.18], [0.0, 4.61, 9.32], [4.36, 0.02, 11.48], [2.18, 1.57, 11.43], [2.18, 3.08, 13.64], [0.0, 4.62, 13.64], [0.0, 0.0, 15.81], [2.18, 1.54, 15.81], [2.18, 3.08, 17.99], [0.0, 4.62, 17.99], [0.0, 0.0, 20.17], [2.18, 1.54, 20.17], [2.18, 3.08, 22.35], [0.0, 4.62, 22.35], [4.33, 6.15, 24.57], [2.14, 1.51, 24.48], [2.12, 3.12, 26.57], [4.28, 4.6, 26.77], [4.26, 0.1, 28.86], [1.97, 1.61, 28.68], [0.65, 1.57, 43.35], [0.84, 0.16, 43.58], [4.43, 5.78, 42.33], [3.0, 0.14, 42.31], [2.26, 5.78, 40.99], [0.8, 0.13, 41.0], [4.44, 5.79, 39.73], [2.98, 0.13, 39.73], [0.8, 1.68, 38.45], [0.8, 0.13, 38.45], [4.44, 5.79, 37.17], [2.98, 0.13, 37.17], [2.26, 5.79, 35.88], [0.8, 0.13, 35.88], [4.44, 5.79, 34.6], [2.98, 0.13, 34.6], [2.24, 5.78, 33.33], [0.79, 0.13, 33.32], [4.4, 5.78, 32.03], [2.96, 0.14, 32.01], [2.1, 5.67, 30.93], [0.75, 0.1, 30.75], [2.1, 5.68, 43.35], [2.29, 4.27, 43.58], [1.53, 3.73, 42.33], [4.45, 4.25, 42.31], [3.71, 3.73, 40.99], [2.25, 4.24, 41.0], [1.53, 3.73, 39.73], [4.44, 4.24, 39.73], [2.26, 5.79, 38.45], [2.26, 4.24, 38.45], [1.53, 3.73, 37.17], [4.44, 4.24, 37.17], [3.71, 3.73, 35.88], [2.26, 4.24, 35.88], [1.53, 3.73, 34.6], [4.44, 4.24, 34.6], [3.71, 3.72, 33.35], [2.25, 4.24, 33.33], [1.52, 3.71, 32.01], [4.44, 4.25, 32.04], [3.57, 3.63, 30.99], [2.29, 4.27, 30.75], [3.56, 3.62, 43.35], [3.75, 2.21, 43.58], [2.98, 1.67, 42.33], [1.54, 2.2, 42.31], [0.8, 1.67, 40.99], [3.71, 2.19, 41.0], [2.98, 1.68, 39.73], [1.53, 2.19, 39.73], [3.71, 3.73, 38.45], [3.71, 2.19, 38.45], [2.98, 1.68, 37.17], [1.53, 2.19, 37.17], [0.8, 1.68, 35.88], [3.71, 2.19, 35.88], [2.98, 1.68, 34.6], [1.53, 2.19, 34.6], [0.81, 1.68, 33.32], [3.72, 2.19, 33.33], [3.0, 1.69, 32.0], [1.56, 2.19, 32.03], [0.8, 1.67, 30.78], [3.79, 2.24, 30.79]], "largest_force_eV_per_A": 0.045}, "run_times": ["structure search with the learned potential PET-MAD and D3 (88 atoms): 203 s on 16 vCPUs (Intel Xeon).", "r²SCAN+rVV10 potentials and edges of a bulk crystal in our DFT code, 2 runs (2 atoms): 5 to 8 s each on 16 vCPUs (AMD EPYC).", "HSE06 band edges of a bulk crystal in our DFT code, 2 runs (2 atoms): 6 to 15 s each on 16 vCPUs (AMD EPYC).", "r²SCAN+rVV10 relaxation of a slab in our DFT code, 3 runs (22 to 88 atoms): 26 to 503 s each on 16 vCPUs (AMD EPYC).", "r²SCAN+rVV10 single point of a slab in our DFT code, 3 runs (22 to 88 atoms): 21 to 49 s each on 16 vCPUs (AMD EPYC)."]}